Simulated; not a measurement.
{"formula": "PbUO4", "space_group": "C2/c", "property": "Bader charges", "method": {"name": "r²SCAN, with Bader's analysis of the density", "program": "our DFT code", "known_error": "In our tests on over 100 crystals, our DFT code's and VASP's mean charges of an element differed by 0.01 e in the median, and by about 0.3 e at most, in perchlorates, where our DFT code's match a calculation with all the electrons."}, "notes": ["A Bader charge is not an oxidation state: in a salt it's usually smaller, and in an alloy it also counts how the atoms share the space.", "Our own script averages the atoms' charges, and gives any maximum of the density on a bond between two like atoms of a non-metal or metalloid to those atoms.", "The values leave out spin–orbit coupling.", "The remaining notes are on the crystal's structure and ground state.", "Where empty 5f levels set the gap, that in r²SCAN can be far narrower than a hybrid functional's, and we haven't tested it against measurement.", "With spin–orbit coupling a gap in r²SCAN is usually too narrow, so it needn't be nearer the real one than the gap without."], "values": {"mean_charges_e": {"Pb": 1.46, "U": 3.02, "O": -1.12}, "mean_basin_volumes_Å3": {"Pb": 23.5, "U": 14.4, "O": 14.8}}, "structure": {"cell": {"a": 12.541, "b": 5.339, "c": 5.986, "beta": 104.33}, "sites": [["Pb", "4e", 0, 0.2322, 0.25], ["U", "4c", 0.25, 0.25, 0], ["O", "8f", 0.1033, 0.0868, 0.9599], ["O", "8f", 0.192, 0.5197, 0.1824]], "relaxed_in": "r²SCAN", "starting_structure": "a guess, made by putting other elements into another crystal's structure, and relaxing or resizing it with learned potentials"}, "ground_state": {"method": "r²SCAN", "program": "our DFT code", "energy_above_hull_meV_per_atom": 0, "magnetic_order": "none"}, "run_times": {"this_property": ["Our DFT code, r²SCAN single point with Bader charges (12 atoms, 243 k-points): 59 s on 4 vCPUs (Intel Xeon)."]}}